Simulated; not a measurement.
{"material": "Fm-3m Pt(110) on Fdd2 TiP₂S₆(100)", "family": "metals on semiconductors and insulators", "design": {"substrate": "TiP2S6", "film": "Pt", "fit": 1}, "method": "One abrupt interface between two stoichiometric slabs in vacuum, at 0 K, with the film strained to the substrate. Indices are on the axes of each space group's standard setting. Each crystal was relaxed beforehand in r²SCAN+rVV10 in VASP. The learned potential PET-MAD ranked its faces and endings, and with D3 chose the arrangement, and but for magnetic metals and some other magnets set the film's thinning and inner displacements and each slab's far face, which DFT holds as they are. r²SCAN+rVV10 in our DFT code (PAW, 480 eV, dipole correction) relaxed up to 6 Å on each side of the interface, and the same atoms of each slab alone, for up to three pairs of endings. The values are those of the pair with the highest work of separation less the cost of its two cuts, which is the potential's less what the bare slabs gain in DFT. Band edges are those of the unstrained bulk crystals in HSE06, plus any spin–orbit shift from r²SCAN in VASP, lined up by the atoms' potentials in each slab's middle, and followed to the interface along any field there.", "check_against_measurements": {"summary": "The barriers were compared with published measurements on 249 pairs, whatever face was measured and with a pair's two barriers related by its measured gap, and were 0.45 eV off for electrons and 0.53 for holes (root mean square), with the largest misses on wide gaps. Their differences between two substrates under one metal beat predicting none, though for electrons only narrowly without the gaps of over 5 eV, but those between two metals on one substrate didn't: they were 0.44 eV off against 0.38, though 70% of those measured at 0.2 eV or more had the right sign. The works were compared with those of 62 pairs, mostly from liquid drops on ceramics or glass and then raised by 28% (the median by which the solid metals' calculated surface energies exceed their liquids' measured surface tensions), and were 0.76 J/m² too high on average, most of all on nitrides, SiC and diamond, and their differences were worse than predicting none (1.04 against 0.54 J/m²). The dipole is unchecked. Where two metals' barriers were calculated to differ by 0.65 eV or more, the measured difference was typically a third of that, so a ranking of metals is the calculation's, and may not hold in real contacts. The 25 electron barriers that were calculated at 0.6 eV or less, with 1.5 eV or more for holes, were 0.5 eV too low on average. About a fifth of the library was added after this comparison: most of its magnets, ordered alloys and semimetals, every crystal of over 24 atoms, and those with Pr, Nd or a noble gas. Eleven electron barriers with those metals, seven of them Cr's, were then 0.77 eV off, or 0.43 without Cr on BN, which was 2.2 eV too low. Three more were stopped unfinished.", "properties": {"electron barrier": {"bar": "missed, with an error in a change of substrate of 0.63 eV, against a bar of 0.40 and 1.31 for predicting no change", "least_change_taken_as_resolved": "0.65 eV"}, "hole barrier": {"bar": "missed, with an error in a change of substrate of 0.80 eV, against a bar of 0.40 and 1.71 for predicting no change", "least_change_taken_as_resolved": "0.8 eV"}}, "failed": {"a barrier's change between two metals on one substrate": "an error of 0.44 eV, against a bar of 0.40 and 0.38 for predicting no change", "work of separation": "an error in a change of 1.04 J/m², against a bar of 0.45 and 0.54 for predicting no change"}}, "known_limit": "Against measurements of liquid metals on crystals with a gap, this method's works of separation did worse than predicting no change. They are those of ideal, clean faces, and can be many times the measured ones, above all on diamond, SiC and nitrides. Our DFT code often warns that a k-mesh, which is shifted off Γ, lacks the crystal's symmetry. For 107 bulk crystals with that warning, the HSE06 gaps were within 0.1 eV of VASP's. Its effect on the slabs is untested.", "warnings": ["Nothing tests how far the two crystals would react in time, or whether this interface could be grown. Other faces, endings or oxygen contents can give very different values."], "caution": "Some of these results are doubtful; see the notes after them.", "substrate": {"formula": "TiP2S6", "space_group": "Fdd2", "lattice_lengths_A": [7.633, 11.07, 21.064], "face": "(100)", "cells_in_the_ending": 1, "outer_planes_before_relaxing": "S₂, P at 1.2 Å, TiS₄ at 2.0 Å, P₂ at 3.0 Å (the cut goes through a plane of TiS₆, and leaves it partly filled, with S₂)", "on_the_relaxed_bare_face": "each element's outermost atom lies at a depth of 0.0 Å for S, 1.1 Å for P and 2.2 Å for Ti", "hse06_gap_eV": 2.33, "r2scan_rvv10_gap_without_spin_orbit_coupling_eV": 1.57, "spin_orbit_coupling_included": false, "bare_ionisation_energy_eV": 7.03, "bare_electron_affinity_eV": 4.71}, "film": {"formula": "Pt", "space_group": "Fm-3m", "lattice_lengths_A": [3.935, 3.935, 3.935], "face": "(110)", "cells_in_the_ending": 1, "outer_planes_before_relaxing": "Pt, Pt at 1.4 Å, Pt at 2.8 Å", "note": "The lattice lengths are the unstrained crystal's, and the bare levels the strained film's.", "bare_work_function_eV": 5.47}, "fit": "11 cells of Pt(110) on 1 of TiP₂S₆(100), with [3-3-4] along [010], in 116.6 Å² and 189 atoms; the film is strained by +0.9% and −4.0% in the plane and +3.1% along its normal", "values": {"electron_barrier_eV": 0.54, "hole_barrier_eV": 1.79, "work_of_separation_J_per_m2": 1.8, "shortest_distance_across_A": 2.18, "interface_dipole_eV": 0.22}, "standard_errors": {}, "definitions": {"electron_barrier_eV": "The substrate's conduction edge less the Fermi level.", "hole_barrier_eV": "The Fermi level less the substrate's valence edge.", "work_of_separation_J_per_m2": "The energy to part the interface into two relaxed slabs, with the film still strained.", "shortest_distance_across_A": "The shortest distance between an atom of the substrate and one of the film.", "interface_dipole_eV": "How far joining raises the film's levels against the substrate's, from where a common vacuum level puts them."}, "search": ["the learned potential PET-MAD, with D3's dispersion, relaxed 32 placings, and has a work of separation of 1.77 J/m² for this one", "TiP₂S₆ ends, before relaxing and in one cell of its face, in S₂, P at 1.2 Å, TiS₄ at 2.0 Å, P₂ at 3.0 Å (the cut goes through a plane of TiS₆, and leaves it partly filled, with S₂)"], "other_endings": [], "bonding": "shortest distance across 2.18 Å (Pt–S, the film's atom first); contacts within 1.17 times their covalent radii and 0.7 Å of both atoms' shortest: Pt–S 10.3 per nm² at 2.18–2.40 Å, Pt–P 1.7 per nm² at 2.24–2.35 Å, Pt–Ti 3.4 per nm² at 2.51–3.08 Å", "structure": {"cell_A": [[11.07, 0.0, 0.0], [-5.535, 10.532, 0.0], [0.0, 0.0, 46.08]], "symbols": "S S P S S Ti S S P P S S S Ti S S S P P S S S Ti S S S P P S S S Ti S S S P P S S S Ti S S S P P S S S Ti S S S P P S S S Ti S S S P P S S S Ti S S S P P S S S Ti S S S P P S S Ti S S P S S Pt Pt Pt Pt Pt Pt Pt Pt Pt Pt Pt Pt Pt Pt Pt Pt Pt Pt Pt Pt Pt Pt Pt Pt Pt Pt Pt Pt Pt Pt Pt Pt Pt Pt Pt Pt Pt Pt Pt Pt Pt Pt Pt Pt Pt Pt Pt Pt Pt Pt Pt Pt Pt Pt Pt Pt Pt Pt Pt Pt Pt Pt Pt Pt Pt Pt Pt Pt Pt Pt Pt Pt Pt Pt Pt Pt Pt Pt Pt Pt Pt Pt Pt Pt Pt Pt Pt Pt Pt Pt Pt Pt Pt Pt Pt Pt Pt Pt Pt", "substrate_atoms": 90, "positions_from_the_learned_potential_A": [[7.41, 0.26, 6.92], [8.14, 3.62, 7.19], [7.43, 1.81, 8.02], [5.14, 5.65, 8.45], [5.78, 2.41, 9.07], [7.09, 4.41, 9.08], [-0.29, 1.65, 8.94], [5.67, 8.95, 8.8], [8.92, 1.78, 9.71], [5.96, 7.12, 9.56], [8.62, 3.55, 10.71], [2.42, 0.29, 10.5], [-3.23, 6.52, 10.02], [11.05, 0.0, 10.69], [2.9, 7.03, 10.91], [8.65, 0.18, 10.9], [2.54, 3.62, 10.81], [4.83, 7.13, 11.48], [2.09, 1.85, 11.72], [5.47, 8.81, 12.42], [0.33, 5.54, 12.47], [0.23, 1.64, 12.49], [2.75, 5.27, 12.59], [5.33, 1.66, 12.72], [5.2, 5.48, 12.57], [0.22, 8.88, 12.74], [3.46, 1.86, 13.45], [0.7, 7.12, 13.66], [3.02, 3.61, 14.37], [7.96, 0.27, 14.39], [2.56, 6.91, 14.41], [5.54, 0.01, 14.51], [-2.56, 6.91, 14.61], [3.11, 0.27, 14.63], [8.05, 3.61, 14.65], [-0.7, 7.12, 15.36], [7.61, 1.86, 15.57], [-0.25, 8.88, 16.28], [5.88, 5.54, 16.29], [5.75, 1.64, 16.32], [-2.77, 5.27, 16.42], [-0.21, 1.64, 16.52], [-0.34, 5.54, 16.54], [5.79, 8.88, 16.56], [9.0, 1.86, 17.27], [6.23, 7.12, 17.48], [8.56, 3.61, 18.19], [2.43, 0.27, 18.2], [-2.98, 6.91, 18.23], [0.0, 0.01, 18.33], [2.98, 6.91, 18.43], [8.64, 0.27, 18.45], [2.51, 3.61, 18.47], [4.84, 7.12, 19.18], [2.07, 1.86, 19.38], [5.28, 8.88, 20.09], [0.34, 5.54, 20.11], [0.21, 1.64, 20.14], [2.77, 5.27, 20.24], [5.32, 1.64, 20.33], [5.19, 5.54, 20.36], [0.25, 8.88, 20.38], [3.46, 1.86, 21.09], [0.71, 7.12, 21.29], [3.02, 3.61, 22.01], [8.02, 0.12, 21.87], [2.57, 6.93, 22.03], [5.56, 0.0, 22.11], [-2.55, 6.89, 22.49], [3.16, 0.3, 22.33], [8.51, 3.44, 22.3], [-0.64, 7.18, 23.04], [7.84, 1.68, 23.1], [-0.2, 8.93, 23.95], [6.24, 5.5, 24.21], [5.96, 1.71, 23.83], [-2.48, 5.04, 24.06], [-0.09, 0.67, 25.13], [-0.16, 5.6, 24.19], [-4.22, 8.55, 25.55], [9.0, 1.28, 24.97], [6.52, 6.53, 25.97], [8.91, 3.16, 25.71], [-2.62, 5.85, 26.46], [4.71, 9.27, 26.55], [1.75, 4.56, 26.25], [2.44, 10.28, 25.86], [3.62, 5.59, 25.87], [2.93, 7.55, 25.6], [4.68, 3.01, 26.91], [-3.43, 9.04, 39.16], [-1.17, 9.52, 37.89], [-1.42, 7.12, 36.4], [-1.17, 9.51, 34.95], [-3.44, 9.04, 33.54], [-1.17, 9.52, 32.09], [-3.47, 9.04, 30.64], [-1.2, 9.46, 29.2], [-3.39, 9.33, 27.57], [4.62, 1.38, 39.16], [6.88, 1.86, 37.89], [1.09, 9.99, 36.4], [6.88, 1.86, 34.95], [4.61, 1.38, 33.54], [6.88, 1.84, 32.09], [4.65, 1.36, 30.65], [6.86, 1.86, 29.11], [4.6, 0.98, 27.69], [7.13, 4.25, 39.16], [-1.67, 4.73, 37.89], [9.14, 2.33, 36.4], [-1.68, 4.73, 34.95], [7.13, 4.25, 33.54], [-1.69, 4.7, 32.15], [7.1, 4.22, 30.7], [-1.66, 4.85, 29.39], [7.19, 4.43, 27.92], [-1.42, 7.13, 39.16], [0.84, 7.6, 37.89], [0.59, 5.21, 36.4], [0.84, 7.6, 34.95], [-1.42, 7.12, 33.54], [0.88, 7.64, 32.1], [-1.46, 7.14, 30.77], [0.75, 7.63, 29.26], [-1.51, 7.22, 27.84], [1.1, 10.0, 39.16], [3.36, 10.48, 37.89], [3.11, 8.08, 36.4], [3.36, 10.47, 34.95], [1.09, 9.99, 33.54], [3.37, 10.48, 32.06], [1.13, 10.02, 30.6], [9.03, 0.03, 29.03], [1.17, 9.97, 27.79], [9.15, 2.34, 39.16], [0.34, 2.82, 37.89], [0.09, 0.42, 36.4], [0.34, 2.81, 34.95], [9.14, 2.33, 33.54], [0.34, 2.79, 32.1], [9.12, 2.32, 30.59], [0.42, 2.85, 29.27], [9.2, 2.58, 27.92], [0.59, 5.21, 39.16], [2.86, 5.69, 37.89], [2.6, 3.29, 36.4], [2.85, 5.69, 34.95], [0.59, 5.21, 33.54], [2.88, 5.7, 32.1], [0.6, 5.23, 30.75], [2.88, 5.63, 29.28], [0.56, 5.26, 28.01], [3.11, 8.08, 39.16], [5.37, 8.56, 37.89], [5.12, 6.16, 36.4], [5.37, 8.56, 34.95], [3.11, 8.08, 33.54], [5.36, 8.58, 32.08], [3.14, 8.15, 30.58], [5.42, 8.66, 29.05], [3.0, 7.97, 27.91], [0.09, 0.42, 39.16], [2.35, 0.9, 37.89], [-3.44, 9.04, 36.4], [2.35, 0.9, 34.95], [0.09, 0.42, 33.54], [2.35, 0.89, 32.08], [0.08, 0.44, 30.59], [2.36, 0.85, 29.25], [0.32, 0.93, 27.41], [2.6, 3.3, 39.16], [4.87, 3.77, 37.89], [4.62, 1.38, 36.4], [4.87, 3.77, 34.95], [2.6, 3.29, 33.54], [4.85, 3.76, 32.07], [2.64, 3.27, 30.65], [4.87, 3.76, 29.1], [2.47, 2.79, 27.46], [5.12, 6.17, 39.16], [7.38, 6.65, 37.89], [7.13, 4.25, 36.4], [7.38, 6.64, 34.95], [5.12, 6.16, 33.54], [7.34, 6.64, 32.12], [5.1, 6.18, 30.63], [7.31, 6.76, 29.28], [5.05, 6.2, 27.63]], "relaxed_positions_A": [[7.41, 0.26, 6.92], [8.14, 3.62, 7.19], [7.43, 1.81, 8.02], [5.14, 5.65, 8.45], [5.78, 2.41, 9.07], [7.09, 4.41, 9.08], [-0.29, 1.65, 8.94], [5.67, 8.95, 8.8], [8.92, 1.78, 9.71], [5.96, 7.12, 9.56], [8.62, 3.55, 10.71], [2.42, 0.29, 10.5], [-3.23, 6.52, 10.02], [11.05, 0.0, 10.69], [2.9, 7.03, 10.91], [8.65, 0.18, 10.9], [2.54, 3.62, 10.81], [4.83, 7.13, 11.48], [2.09, 1.85, 11.72], [5.47, 8.81, 12.42], [0.33, 5.54, 12.47], [0.23, 1.64, 12.49], [2.75, 5.27, 12.59], [5.33, 1.66, 12.72], [5.2, 5.48, 12.57], [0.22, 8.88, 12.74], [3.46, 1.86, 13.45], [0.7, 7.12, 13.66], [3.02, 3.61, 14.37], [7.96, 0.27, 14.39], [2.56, 6.91, 14.41], [5.54, 0.01, 14.51], [-2.56, 6.91, 14.61], [3.11, 0.27, 14.63], [8.05, 3.61, 14.65], [-0.7, 7.12, 15.36], [7.61, 1.86, 15.57], [-0.25, 8.88, 16.28], [5.88, 5.54, 16.29], [5.75, 1.64, 16.32], [-2.77, 5.27, 16.42], [-0.21, 1.64, 16.52], [-0.34, 5.54, 16.54], [5.79, 8.88, 16.56], [9.0, 1.86, 17.27], [6.23, 7.12, 17.48], [8.56, 3.61, 18.19], [2.43, 0.27, 18.2], [-2.98, 6.91, 18.23], [0.0, 0.01, 18.33], [2.98, 6.91, 18.43], [8.64, 0.27, 18.45], [2.51, 3.61, 18.47], [4.84, 7.12, 19.18], [2.07, 1.86, 19.38], [5.28, 8.88, 20.09], [0.34, 5.54, 20.11], [0.21, 1.64, 20.14], [2.77, 5.27, 20.24], [5.32, 1.64, 20.33], [5.19, 5.54, 20.36], [0.25, 8.88, 20.38], [3.46, 1.86, 21.09], [0.68, 7.13, 21.3], [3.02, 3.62, 22.0], [8.02, 0.11, 21.85], [2.56, 6.91, 22.04], [5.58, 0.01, 22.13], [-2.6, 6.91, 22.52], [3.16, 0.31, 22.34], [8.5, 3.42, 22.29], [-0.67, 7.16, 23.04], [7.88, 1.66, 23.1], [-0.2, 8.92, 23.94], [6.23, 5.49, 24.21], [5.99, 1.68, 23.84], [-2.49, 5.0, 24.07], [-0.1, 0.7, 25.13], [-0.15, 5.55, 24.14], [-4.21, 8.58, 25.57], [9.0, 1.29, 25.01], [6.52, 6.54, 25.96], [8.75, 3.15, 25.76], [-2.59, 5.89, 26.45], [4.69, 9.26, 26.57], [1.77, 4.58, 26.25], [2.41, 10.28, 25.89], [3.64, 5.59, 25.83], [2.92, 7.54, 25.58], [4.65, 3.03, 26.91], [-3.42, 9.04, 39.16], [-1.16, 9.52, 37.89], [-1.41, 7.12, 36.39], [-1.16, 9.52, 34.95], [-3.42, 9.04, 33.53], [-1.16, 9.52, 32.1], [-3.46, 9.05, 30.65], [-1.18, 9.48, 29.22], [-3.4, 9.26, 27.61], [4.63, 1.38, 39.16], [6.89, 1.86, 37.89], [1.11, 10.0, 36.39], [6.89, 1.86, 34.95], [4.63, 1.38, 33.53], [6.88, 1.85, 32.11], [4.63, 1.36, 30.66], [6.87, 1.87, 29.2], [4.64, 1.01, 27.74], [7.15, 4.26, 39.16], [-1.66, 4.74, 37.89], [9.16, 2.34, 36.39], [-1.66, 4.73, 34.95], [7.14, 4.25, 33.53], [-1.67, 4.7, 32.16], [7.13, 4.26, 30.72], [-1.64, 4.83, 29.4], [7.23, 4.48, 27.93], [-1.41, 7.13, 39.16], [0.86, 7.61, 37.89], [0.6, 5.21, 36.39], [0.85, 7.6, 34.95], [-1.41, 7.13, 33.53], [0.88, 7.63, 32.11], [-1.45, 7.14, 30.77], [0.78, 7.63, 29.3], [-1.5, 7.22, 27.86], [1.11, 10.0, 39.16], [3.37, 10.48, 37.89], [3.12, 8.08, 36.39], [3.37, 10.48, 34.95], [1.11, 10.0, 33.53], [3.38, 10.49, 32.07], [1.12, 10.03, 30.65], [9.0, 0.03, 29.09], [1.2, 9.98, 27.81], [9.16, 2.34, 39.16], [0.35, 2.82, 37.89], [0.1, 0.42, 36.39], [0.35, 2.82, 34.95], [9.16, 2.34, 33.53], [0.35, 2.81, 32.09], [9.14, 2.34, 30.65], [0.42, 2.86, 29.25], [9.16, 2.53, 27.94], [0.6, 5.21, 39.16], [2.87, 5.69, 37.89], [2.62, 3.3, 36.39], [2.87, 5.69, 34.95], [0.6, 5.21, 33.53], [2.89, 5.71, 32.11], [0.62, 5.23, 30.75], [2.91, 5.66, 29.3], [0.6, 5.27, 28.02], [3.12, 8.09, 39.16], [5.38, 8.57, 37.89], [5.13, 6.17, 36.39], [5.38, 8.56, 34.95], [3.12, 8.08, 33.53], [5.38, 8.59, 32.07], [3.14, 8.15, 30.61], [5.39, 8.7, 29.05], [3.0, 7.97, 27.89], [0.1, 0.43, 39.16], [2.37, 0.91, 37.89], [-3.42, 9.04, 36.39], [2.36, 0.9, 34.95], [0.1, 0.42, 33.53], [2.36, 0.89, 32.09], [0.08, 0.45, 30.61], [2.35, 0.85, 29.25], [0.32, 0.86, 27.42], [2.62, 3.3, 39.16], [4.88, 3.78, 37.89], [4.63, 1.38, 36.39], [4.88, 3.77, 34.95], [2.61, 3.3, 33.53], [4.86, 3.77, 32.05], [2.65, 3.28, 30.64], [4.89, 3.76, 29.11], [2.47, 2.81, 27.46], [5.13, 6.17, 39.16], [7.4, 6.65, 37.89], [7.14, 4.25, 36.39], [7.39, 6.65, 34.95], [5.13, 6.17, 33.53], [7.36, 6.65, 32.12], [5.12, 6.2, 30.66], [7.29, 6.78, 29.28], [5.05, 6.19, 27.61]], "largest_force_eV_per_A": 0.026}, "notes_on_the_results": {"warnings": ["TiP₂S₆'s bare levels, and so the dipole, are those of its partly filled plane, and may be far from a real surface's. So may the line-up, where the crystals hardly bond.", "The joined cell has rearranged, moving an atom of S in TiP₂S₆ by 3.5 Å, and another search could end elsewhere.", "The crystals have begun to react or mix, and the values include that. These atoms have lost at least half of their shortest bonds to their own crystal, and are bonded to the other: 1 P of TiP₂S₆ (from P to Pt) and 1 S of TiP₂S₆ (from P to Pt).", "Alone, the slab of TiP₂S₆ has rearranged, moving an atom of Ti by 1.5 Å. Its bare levels are that slab's, and the work is measured against it."]}, "run_times": ["structure search with the learned potential PET-MAD and D3 (189 atoms): 534 s on 16 vCPUs (AMD EPYC).", "r²SCAN+rVV10 potentials and edges of a bulk crystal in our DFT code (18 atoms): 48 s on 16 vCPUs (Intel Xeon).", "HSE06 band edges of a bulk crystal in our DFT code (18 atoms): 22 s on 16 vCPUs (AMD EPYC).", "r²SCAN+rVV10 relaxation of a slab in our DFT code, 3 runs (90 to 189 atoms): 59 to 1,010 s each on 16 vCPUs (AMD EPYC, Intel Xeon).", "r²SCAN+rVV10 single point of a slab in our DFT code (189 atoms): 590 s on 60 vCPUs (Intel Xeon).", "r²SCAN+rVV10 single point of a slab in our DFT code, 2 runs (90 to 99 atoms): 116 to 328 s each on 16 vCPUs (AMD EPYC, Intel Xeon)."]}